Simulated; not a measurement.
{"formula": "Ra3Ni2H12", "space_group": "P-3m1", "property": "plasma frequency and Fermi velocity", "method": {"name": "r²SCAN", "program": "The DFT code and BoltzTraP2 26.3.1", "known_error": "In our tests on 28 metals, its plasma frequencies missed the measured ones by 13% in the median and were mostly too high, most of all in the magnets Fe and FeSn, at 1.7 and 2.6 times the measured."}, "notes": ["BoltzTraP2 interpolated the bands from 1065 irreducible k-points. The sums over the Fermi surface are at 300 K, without spin–orbit coupling. The plasma frequency is Drude's, unscreened. All electrons are taken to have one mean free path λ, which isn't calculated. Correlations that make electrons heavier are left out.", "These are the figures of the magnetic order that is given, and can change much with that order.", "The remaining notes are on the crystal's structure and ground state.", "Nearly all the compounds of Ra from which the hull is built are copies of like elements' compounds, so a missing competing phase is likelier than usual."], "caution": "Some of these results are doubtful; see the notes after them.", "values": {"plasma_frequency_eV": 0.6, "rms_fermi_velocity_1e5_m_per_s": 2.04, "resistivity_times_mean_free_path_1e-16_ohm_m2": 308, "lowest_plasma_frequency_eV": 0.35, "highest_plasma_frequency_eV": 0.69, "resistivity_times_mean_free_path_along_best_axis_1e-16_ohm_m2": 242, "resistivity_times_mean_free_path_along_worst_axis_1e-16_ohm_m2": 675}, "structure": {"cell": {"a": 5.498, "c": 8.779}, "sites": [["Ra", "1a", 0, 0, 0], ["Ra", "2d", "1/3", "2/3", 0.3593], ["Ni", "2d", "1/3", "2/3", 0.7682], ["H", "6i", 0.1966, 0.8034, 0.6679], ["H", "6i", 0.4641, 0.5359, 0.8725]], "relaxed_in": "r²SCAN", "starting_structure": "a guess, made by putting other elements into another crystal's structure, with its cell estimated from like compounds, by learned potentials and a fit to DFT's volumes"}, "ground_state": {"method": "r²SCAN", "program": "dft", "energy_above_hull_meV_per_atom": 35, "magnetic_order": "antiferromagnetic"}, "notes_on_the_results": {"notes": ["The plasma frequency is 0.69 eV in the ab plane and 0.35 along c, with a root mean square of 0.60. On their own k-mesh, these sums have 0.045 states per eV and atom at the Fermi level.", "The resistivity times λ is 242 × 10⁻¹⁶ Ω m² in the ab plane and 675 along c, with a harmonic mean of 308.", "In this method it has few carriers, whose number rests on a slight overlap of the bands, so these figures are only rough.", "The remaining notes are on the crystal's structure and ground state.", "Only some starts reach its moments, and DFT often gives such a metal moments that the real one lacks, so this one's may not be real.", "The ground state's bands, in r²SCAN, touch or overlap only slightly, and that functional can close a real gap."]}, "run_times": {"this_property": ["r²SCAN single point with band energies, 10 runs (34 atoms, 225 k-points, spin-polarised): from 60 s (bands at 27 k-points) to 11 min (bands at 423 k-points) on 16 vCPUs (Intel Xeon), summing to 47 min.", "BoltzTraP2, band interpolation and Boltzmann transport, 5 runs (34 atoms, 10 bands): from 2 s (27 irreducible k-points) to 9 s (1,065 irreducible k-points) on 4 vCPUs (Intel Xeon), summing to 21 s.", "Together these used 13 vCPU-hours."]}}